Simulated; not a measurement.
{"material": "Cmcm ScGe(010) on Pnma LaLuO₃(100)", "family": "metals on semiconductors and insulators", "design": {"substrate": "LaLuO3", "film": "ScGe", "fit": 1}, "method": "One abrupt interface between two stoichiometric slabs in vacuum, at 0 K, with the film strained to the substrate. Indices are on the axes of each space group's standard setting. Each crystal was relaxed beforehand in r²SCAN+rVV10 in VASP. The learned potential PET-MAD ranked its faces and endings, and with D3 chose the arrangement, and but for magnetic metals and some other magnets set the film's thinning and inner displacements and each slab's far face, which DFT holds as they are. r²SCAN+rVV10 in our DFT code (PAW, 480 eV, dipole correction) relaxed up to 6 Å on each side of the interface, and the same atoms of each slab alone, for up to three pairs of endings. The values are those of the pair with the highest work of separation less the cost of its two cuts, which is the potential's less what the bare slabs gain in DFT. Band edges are those of the unstrained bulk crystals in HSE06, plus any spin–orbit shift from r²SCAN in VASP, lined up by the atoms' potentials in each slab's middle, and followed to the interface along any field there.", "check_against_measurements": {"summary": "The barriers were compared with published measurements on 249 pairs, whatever face was measured and with a pair's two barriers related by its measured gap, and were 0.45 eV off for electrons and 0.53 for holes (root mean square), with the largest misses on wide gaps. Their differences between two substrates under one metal beat predicting none, though for electrons only narrowly without the gaps of over 5 eV, but those between two metals on one substrate didn't: they were 0.44 eV off against 0.38, though 70% of those measured at 0.2 eV or more had the right sign. The works were compared with those of 62 pairs, mostly from liquid drops on ceramics or glass and then raised by 28% (the median by which the solid metals' calculated surface energies exceed their liquids' measured surface tensions), and were 0.76 J/m² too high on average, most of all on nitrides, SiC and diamond, and their differences were worse than predicting none (1.04 against 0.54 J/m²). The dipole is unchecked. Where two metals' barriers were calculated to differ by 0.65 eV or more, the measured difference was typically a third of that, so a ranking of metals is the calculation's, and may not hold in real contacts. The 25 electron barriers that were calculated at 0.6 eV or less, with 1.5 eV or more for holes, were 0.5 eV too low on average. About a fifth of the library was added after this comparison: most of its magnets, ordered alloys and semimetals, every crystal of over 24 atoms, and those with Pr, Nd or a noble gas. Eleven electron barriers with those metals, seven of them Cr's, were then 0.77 eV off, or 0.43 without Cr on BN, which was 2.2 eV too low. Three more were stopped unfinished.", "properties": {"electron barrier": {"bar": "missed, with an error in a change of substrate of 0.63 eV, against a bar of 0.40 and 1.31 for predicting no change", "least_change_taken_as_resolved": "0.65 eV"}, "hole barrier": {"bar": "missed, with an error in a change of substrate of 0.80 eV, against a bar of 0.40 and 1.71 for predicting no change", "least_change_taken_as_resolved": "0.8 eV"}}, "failed": {"a barrier's change between two metals on one substrate": "an error of 0.44 eV, against a bar of 0.40 and 0.38 for predicting no change", "work of separation": "an error in a change of 1.04 J/m², against a bar of 0.45 and 0.54 for predicting no change"}}, "known_limit": "Against measurements of liquid metals on crystals with a gap, this method's works of separation did worse than predicting no change. They are those of ideal, clean faces, and can be many times the measured ones, above all on diamond, SiC and nitrides. Where our DFT code holds a lanthanide's 4f shell in the core, it uses pslibrary's PAW files with an added f projector. That projector was set by agreement with VASP, so a repeat in VASP isn't wholly independent.", "warnings": ["The 4f electrons of Lu are held in the core, as for a trivalent atom, by pslibrary's PAW files with an added f projector that was set by agreement with VASP.", "Nothing tests how far the two crystals would react in time, or whether this interface could be grown. Other faces, endings or oxygen contents can give very different values."], "substrate": {"formula": "LaLuO3", "space_group": "Pnma", "lattice_lengths_A": [5.956, 8.295, 5.778], "face": "(100)", "cells_in_the_ending": 1, "outer_planes_before_relaxing": "O₂, LaLu₂O at 1.0 Å, LaO at 1.5 Å, O₂ at 2.3 Å", "on_the_relaxed_bare_face": "each element's outermost atom lies at a depth of 0.0 Å for O, 0.7 Å for La and 0.9 Å for Lu", "hse06_gap_eV": 6.56, "r2scan_rvv10_gap_without_spin_orbit_coupling_eV": 5.11, "spin_orbit_coupling_included": true, "bare_ionisation_energy_eV": 6.6, "bare_electron_affinity_eV": 0.04}, "film": {"formula": "ScGe", "space_group": "Cmcm", "lattice_lengths_A": [4.009, 10.064, 3.758], "face": "(010)", "cells_in_the_ending": 1, "outer_planes_before_relaxing": "Sc, Ge at 0.5 Å, Ge at 2.3 Å, Sc at 2.7 Å", "on_the_relaxed_bare_face": "each element's outermost atom lies at a depth of 0.0 Å for Sc and 0.2 Å for Ge", "note": "The lattice lengths are the unstrained crystal's, and the bare levels the strained film's.", "bare_work_function_eV": 2.92}, "fit": "6 cells of ScGe(010) on 2 of LaLuO₃(100), with [100] along [010], in 95.9 Å² and 212 atoms; the film is strained by +3.5% and +2.5% in the plane and −1.1% along its normal", "values": {"electron_barrier_eV": 2.46, "hole_barrier_eV": 4.09, "work_of_separation_J_per_m2": 1.5, "shortest_distance_across_A": 2.02, "interface_dipole_eV": 0.42}, "standard_errors": {}, "definitions": {"electron_barrier_eV": "The substrate's conduction edge less the Fermi level.", "hole_barrier_eV": "The Fermi level less the substrate's valence edge.", "work_of_separation_J_per_m2": "The energy to part the interface into two relaxed slabs, with the film still strained.", "shortest_distance_across_A": "The shortest distance between an atom of the substrate and one of the film.", "interface_dipole_eV": "How far joining raises the film's levels against the substrate's, from where a common vacuum level puts them."}, "search": ["the learned potential PET-MAD, with D3's dispersion, relaxed 32 placings, and has a work of separation of 1.58 J/m² for this one", "LaLuO₃ ends, before relaxing and in one cell of its face, in O₂, LaLu₂O at 1.0 Å, LaO at 1.5 Å, O₂ at 2.3 Å", "ScGe ends, before relaxing and in one cell of its face, in Sc, Ge at 0.5 Å, Ge at 2.3 Å, Sc at 2.7 Å"], "other_endings": [], "bonding": "shortest distance across 2.02 Å (Sc–O, the film's atom first); contacts within 1.17 times their covalent radii and 0.7 Å of both atoms' shortest: Sc–O 4.2 per nm² at 2.02–2.03 Å, Ge–La 3.1 per nm² at 3.26–3.60 Å, Sc–Lu 2.1 per nm² at 3.48 Å", "structure": {"cell_A": [[0.0, 8.295, 0.0], [-11.556, 0.0, 0.0], [0.0, 0.0, 48.0]], "symbols": "O O La O Lu Lu O La O O O O La O Lu Lu O La O O O O La O Lu Lu O La O O O O La O Lu Lu O La O O O O La O Lu Lu O La O O O O La O Lu Lu O La O O O O La O Lu Lu O La O O O O La O Lu Lu O La O O O O La O Lu Lu O La O O O O La O Lu Lu O La O O O O La O Lu Lu O La O O O O La O Lu Lu O La O O O O La O Lu Lu O La O O O O La O Lu Lu O La O O Sc Ge Ge Sc Sc Ge Ge Sc Sc Ge Ge Sc Sc Ge Ge Sc Sc Ge Ge Sc Sc Ge Ge Sc Sc Ge Ge Sc Sc Ge Ge Sc Sc Ge Ge Sc Sc Ge Ge Sc Sc Ge Ge Sc Sc Ge Ge Sc Sc Ge Ge Sc Sc Ge Ge Sc Sc Ge Ge Sc Sc Ge Ge Sc Sc Ge Ge Sc Sc Ge Ge Sc", "substrate_atoms": 140, "positions_from_the_learned_potential_A": [[-2.09, 4.01, 6.88], [-2.08, 0.13, 6.88], [-2.81, 6.22, 7.53], [-5.16, 2.07, 7.43], [-5.92, 0.1, 7.78], [-5.93, 4.05, 7.78], [-0.54, 6.22, 7.94], [-2.91, 2.08, 7.89], [-4.11, 4.7, 8.92], [-4.1, 7.74, 8.92], [-1.07, 3.67, 9.6], [-1.07, 0.48, 9.6], [-5.65, 6.22, 10.37], [-3.57, 2.07, 10.39], [-2.91, 0.0, 10.69], [-2.91, 4.14, 10.69], [-2.23, 6.22, 10.94], [-0.07, 2.07, 11.05], [-4.65, 4.66, 11.89], [-4.65, 7.78, 11.89], [-1.76, 3.64, 12.52], [-1.76, 0.51, 12.52], [-2.97, 6.22, 13.41], [-5.1, 2.07, 13.41], [-5.78, 0.0, 13.7], [-5.78, 4.15, 13.7], [-0.67, 6.22, 13.98], [-2.81, 2.07, 13.99], [-4.02, 4.66, 14.87], [-4.02, 7.78, 14.87], [-1.13, 3.64, 15.5], [-1.13, 0.51, 15.5], [-5.7, 6.22, 16.39], [-3.56, 2.07, 16.39], [-2.89, 0.0, 16.67], [-2.89, 4.15, 16.67], [-2.22, 6.22, 16.96], [-0.08, 2.07, 16.96], [-4.65, 4.66, 17.85], [-4.65, 7.78, 17.85], [-1.76, 3.64, 18.48], [-1.76, 0.51, 18.48], [-2.97, 6.22, 19.36], [-5.1, 2.07, 19.37], [-5.78, 0.0, 19.65], [-5.78, 4.15, 19.65], [-0.67, 6.22, 19.93], [-2.81, 2.07, 19.94], [-4.02, 4.66, 20.83], [-4.02, 7.78, 20.83], [-1.16, 3.62, 21.43], [-1.16, 0.53, 21.42], [-5.71, 6.22, 22.32], [-3.6, 2.07, 22.4], [-2.9, 0.0, 22.59], [-2.9, 4.14, 22.59], [-2.26, 6.22, 22.86], [-0.06, 2.08, 22.86], [-4.66, 4.66, 23.84], [-4.66, 7.78, 23.84], [-1.73, 3.61, 24.34], [-1.72, 0.54, 24.33], [-2.92, 6.21, 25.23], [-5.2, 2.07, 25.26], [-5.68, 8.24, 25.64], [-5.68, 4.19, 25.64], [-0.68, 6.22, 25.53], [-2.92, 2.07, 25.67], [-3.6, 4.32, 26.56], [-3.59, 8.11, 26.56], [-7.86, 4.01, 6.88], [-7.86, 0.13, 6.88], [-8.58, 6.22, 7.53], [-10.94, 2.07, 7.43], [-0.15, 0.1, 7.78], [-0.15, 4.05, 7.78], [-6.32, 6.22, 7.94], [-8.69, 2.08, 7.89], [-9.88, 4.7, 8.92], [-9.88, 7.74, 8.92], [-6.85, 3.67, 9.6], [-6.84, 0.48, 9.6], [-11.43, 6.22, 10.37], [-9.34, 2.07, 10.39], [-8.69, 0.0, 10.69], [-8.69, 4.14, 10.69], [-8.0, 6.22, 10.94], [-5.85, 2.07, 11.05], [-10.42, 4.66, 11.89], [-10.42, 7.78, 11.89], [-7.54, 3.64, 12.52], [-7.54, 0.51, 12.52], [-8.75, 6.22, 13.41], [-10.88, 2.07, 13.41], [0.0, 0.0, 13.7], [0.0, 4.15, 13.7], [-6.45, 6.22, 13.98], [-8.59, 2.07, 13.99], [-9.8, 4.66, 14.87], [-9.8, 7.78, 14.87], [-6.91, 3.64, 15.5], [-6.91, 0.51, 15.5], [-11.48, 6.22, 16.39], [-9.34, 2.07, 16.39], [-8.67, 0.0, 16.67], [-8.67, 4.15, 16.67], [-7.99, 6.22, 16.96], [-5.86, 2.07, 16.96], [-10.42, 4.66, 17.85], [-10.42, 7.78, 17.85], [-7.54, 3.64, 18.48], [-7.54, 0.51, 18.48], [-8.75, 6.22, 19.36], [-10.88, 2.07, 19.37], [0.0, 0.0, 19.65], [0.0, 4.15, 19.65], [-6.45, 6.22, 19.93], [-8.59, 2.07, 19.94], [-9.8, 4.66, 20.83], [-9.8, 7.78, 20.83], [-6.88, 3.69, 21.51], [-6.87, 0.44, 21.52], [-11.5, 6.22, 22.33], [-9.24, 2.07, 22.4], [-8.65, 8.27, 22.68], [-8.65, 4.17, 22.68], [-7.99, 6.22, 23.05], [-5.9, 2.07, 22.93], [-10.46, 4.62, 23.79], [-10.45, 7.81, 23.79], [-7.55, 3.7, 24.61], [-7.55, 0.44, 24.61], [-8.68, 6.22, 25.51], [-10.98, 2.07, 25.23], [-0.03, 8.24, 25.5], [-0.03, 4.19, 25.5], [-6.41, 6.22, 25.86], [-8.76, 2.07, 25.92], [-9.82, 4.32, 26.72], [-9.82, 8.11, 26.72], [-4.75, 4.14, 41.12], [-2.83, 6.21, 40.92], [-4.75, 6.21, 39.04], [-2.83, 8.28, 38.58], [-4.74, 6.21, 36.3], [-2.82, 4.14, 35.85], [-4.74, 8.28, 34.06], [-2.82, 6.21, 33.61], [-4.73, 4.11, 31.34], [-2.82, 6.21, 30.84], [-4.89, 6.21, 29.18], [-3.05, 8.24, 28.49], [-4.75, 8.29, 41.12], [-2.83, 2.07, 40.92], [-4.75, 2.06, 39.04], [-2.83, 4.14, 38.58], [-4.74, 2.06, 36.3], [-2.82, 8.28, 35.85], [-4.74, 4.14, 34.06], [-2.82, 2.06, 33.61], [-4.73, 0.02, 31.34], [-2.82, 2.06, 30.73], [-4.93, 2.07, 28.94], [-3.05, 4.19, 28.49], [-8.61, 4.14, 41.12], [-6.68, 6.21, 40.92], [-8.6, 6.21, 39.04], [-6.68, 8.28, 38.58], [-8.6, 6.21, 36.3], [-6.67, 4.14, 35.85], [-8.6, 8.28, 34.06], [-6.67, 6.21, 33.61], [-8.68, 4.11, 31.38], [-6.71, 6.21, 30.98], [-8.59, 6.21, 29.22], [-6.77, 8.27, 28.93], [-8.61, 8.29, 41.12], [-6.68, 2.07, 40.92], [-8.6, 2.06, 39.04], [-6.68, 4.14, 38.58], [-8.6, 2.06, 36.3], [-6.67, 8.28, 35.85], [-8.6, 4.14, 34.06], [-6.67, 2.06, 33.61], [-8.68, 0.02, 31.38], [-6.67, 2.06, 30.93], [-8.59, 2.06, 29.15], [-6.77, 4.15, 28.93], [-0.9, 4.14, 41.12], [-10.53, 6.21, 40.92], [-0.9, 6.21, 39.04], [-10.53, 8.28, 38.58], [-0.89, 6.21, 36.3], [-10.52, 4.14, 35.85], [-0.89, 8.28, 34.06], [-10.52, 6.21, 33.61], [-0.94, 4.09, 31.25], [-10.62, 6.21, 30.87], [-0.98, 6.22, 28.9], [-10.42, 8.28, 28.62], [-0.9, 8.29, 41.12], [-10.53, 2.07, 40.92], [-0.9, 2.06, 39.04], [-10.53, 4.14, 38.58], [-0.89, 2.06, 36.3], [-10.52, 8.28, 35.85], [-0.89, 4.14, 34.06], [-10.52, 2.06, 33.61], [-0.94, 0.03, 31.25], [-10.57, 2.06, 30.87], [-1.06, 2.07, 28.52], [-10.42, 4.14, 28.62]], "relaxed_positions_A": [[-2.09, 4.01, 6.88], [-2.08, 0.13, 6.88], [-2.81, 6.22, 7.53], [-5.16, 2.07, 7.43], [-5.92, 0.1, 7.78], [-5.93, 4.05, 7.78], [-0.54, 6.22, 7.94], [-2.91, 2.08, 7.89], [-4.11, 4.7, 8.92], [-4.1, 7.74, 8.92], [-1.07, 3.67, 9.6], [-1.07, 0.48, 9.6], [-5.65, 6.22, 10.37], [-3.57, 2.07, 10.39], [-2.91, 0.0, 10.69], [-2.91, 4.14, 10.69], [-2.23, 6.22, 10.94], [-0.07, 2.07, 11.05], [-4.65, 4.66, 11.89], [-4.65, 7.78, 11.89], [-1.76, 3.64, 12.52], [-1.76, 0.51, 12.52], [-2.97, 6.22, 13.41], [-5.1, 2.07, 13.41], [-5.78, 0.0, 13.7], [-5.78, 4.15, 13.7], [-0.67, 6.22, 13.98], [-2.81, 2.07, 13.99], [-4.02, 4.66, 14.87], [-4.02, 7.78, 14.87], [-1.13, 3.64, 15.5], [-1.13, 0.51, 15.5], [-5.7, 6.22, 16.39], [-3.56, 2.07, 16.39], [-2.89, 0.0, 16.67], [-2.89, 4.15, 16.67], [-2.22, 6.22, 16.96], [-0.08, 2.07, 16.96], [-4.65, 4.66, 17.85], [-4.65, 7.78, 17.85], [-1.76, 3.64, 18.48], [-1.76, 0.51, 18.48], [-2.97, 6.22, 19.36], [-5.1, 2.07, 19.37], [-5.78, 0.0, 19.65], [-5.78, 4.15, 19.65], [-0.67, 6.22, 19.93], [-2.81, 2.07, 19.94], [-4.02, 4.66, 20.83], [-4.02, 7.78, 20.83], [-1.17, 3.62, 21.4], [-1.17, 0.53, 21.4], [-5.72, 6.22, 22.35], [-3.6, 2.07, 22.38], [-2.9, 0.0, 22.59], [-2.9, 4.14, 22.59], [-2.28, 6.22, 22.83], [-0.03, 2.07, 22.83], [-4.64, 4.64, 23.81], [-4.64, 7.8, 23.81], [-1.73, 3.63, 24.33], [-1.73, 0.51, 24.33], [-2.9, 6.22, 25.26], [-5.17, 2.07, 25.23], [-5.65, 8.26, 25.61], [-5.65, 4.18, 25.61], [-0.64, 6.22, 25.37], [-2.9, 2.07, 25.67], [-3.6, 4.3, 26.56], [-3.6, 8.14, 26.56], [-7.86, 4.01, 6.88], [-7.86, 0.13, 6.88], [-8.58, 6.22, 7.53], [-10.94, 2.07, 7.43], [-0.15, 0.1, 7.78], [-0.15, 4.05, 7.78], [-6.32, 6.22, 7.94], [-8.69, 2.08, 7.89], [-9.88, 4.7, 8.92], [-9.88, 7.74, 8.92], [-6.85, 3.67, 9.6], [-6.84, 0.48, 9.6], [-11.43, 6.22, 10.37], [-9.34, 2.07, 10.39], [-8.69, 0.0, 10.69], [-8.69, 4.14, 10.69], [-8.0, 6.22, 10.94], [-5.85, 2.07, 11.05], [-10.42, 4.66, 11.89], [-10.42, 7.78, 11.89], [-7.54, 3.64, 12.52], [-7.54, 0.51, 12.52], [-8.75, 6.22, 13.41], [-10.88, 2.07, 13.41], [0.0, 0.0, 13.7], [0.0, 4.15, 13.7], [-6.45, 6.22, 13.98], [-8.59, 2.07, 13.99], [-9.8, 4.66, 14.87], [-9.8, 7.78, 14.87], [-6.91, 3.64, 15.5], [-6.91, 0.51, 15.5], [-11.48, 6.22, 16.39], [-9.34, 2.07, 16.39], [-8.67, 0.0, 16.67], [-8.67, 4.15, 16.67], [-7.99, 6.22, 16.96], [-5.86, 2.07, 16.96], [-10.42, 4.66, 17.85], [-10.42, 7.78, 17.85], [-7.54, 3.64, 18.48], [-7.54, 0.51, 18.48], [-8.75, 6.22, 19.36], [-10.88, 2.07, 19.37], [0.0, 0.0, 19.65], [0.0, 4.15, 19.65], [-6.45, 6.22, 19.93], [-8.59, 2.07, 19.94], [-9.8, 4.66, 20.83], [-9.8, 7.78, 20.83], [-6.88, 3.69, 21.48], [-6.88, 0.45, 21.48], [-11.51, 6.22, 22.37], [-9.22, 2.07, 22.39], [-8.64, 8.27, 22.67], [-8.64, 4.17, 22.67], [-8.0, 6.22, 23.02], [-5.89, 2.07, 22.92], [-10.46, 4.56, 23.72], [-10.46, 7.88, 23.72], [-7.52, 3.7, 24.56], [-7.52, 0.44, 24.56], [-8.6, 6.22, 25.57], [-11.01, 2.07, 25.18], [0.0, 8.24, 25.44], [0.0, 4.2, 25.44], [-6.33, 6.22, 25.77], [-8.78, 2.07, 25.88], [-9.82, 4.32, 26.67], [-9.82, 8.11, 26.67], [-4.81, 4.15, 41.13], [-2.88, 6.22, 40.93], [-4.8, 6.22, 39.05], [-2.88, 8.29, 38.59], [-4.8, 6.22, 36.31], [-2.87, 4.14, 35.86], [-4.8, 8.29, 34.08], [-2.87, 6.22, 33.62], [-4.77, 4.12, 31.35], [-2.85, 6.22, 30.83], [-4.9, 6.22, 29.13], [-3.04, 8.23, 28.51], [-4.81, 8.3, 41.13], [-2.88, 2.07, 40.93], [-4.8, 2.07, 39.05], [-2.88, 4.14, 38.59], [-4.8, 2.07, 36.31], [-2.87, 8.29, 35.86], [-4.8, 4.14, 34.08], [-2.87, 2.07, 33.62], [-4.77, 0.01, 31.35], [-2.86, 2.07, 30.77], [-4.86, 2.07, 29.0], [-3.04, 4.2, 28.51], [-8.66, 4.15, 41.13], [-6.73, 6.22, 40.93], [-8.65, 6.22, 39.05], [-6.73, 8.29, 38.59], [-8.65, 6.22, 36.31], [-6.72, 4.14, 35.86], [-8.65, 8.29, 34.08], [-6.72, 6.22, 33.62], [-8.68, 4.13, 31.37], [-6.72, 6.22, 30.98], [-8.59, 6.22, 29.18], [-6.76, 8.3, 28.91], [-8.66, 8.3, 41.13], [-6.73, 2.07, 40.93], [-8.65, 2.07, 39.05], [-6.73, 4.14, 38.59], [-8.65, 2.07, 36.31], [-6.72, 8.29, 35.86], [-8.65, 4.14, 34.08], [-6.72, 2.07, 33.62], [-8.68, 0.01, 31.37], [-6.71, 2.07, 30.93], [-8.63, 2.07, 29.13], [-6.76, 4.14, 28.91], [-0.95, 4.15, 41.13], [-10.58, 6.22, 40.93], [-0.95, 6.22, 39.05], [-10.58, 8.29, 38.59], [-0.94, 6.22, 36.31], [-10.57, 4.14, 35.86], [-0.94, 8.29, 34.08], [-10.57, 6.22, 33.62], [-0.97, 4.12, 31.25], [-10.62, 6.22, 30.87], [-0.98, 6.22, 28.87], [-10.42, 8.26, 28.59], [-0.95, 8.3, 41.13], [-10.58, 2.07, 40.93], [-0.95, 2.07, 39.05], [-10.58, 4.14, 38.59], [-0.94, 2.07, 36.31], [-10.57, 8.29, 35.86], [-0.94, 4.14, 34.08], [-10.57, 2.07, 33.62], [-0.97, 0.02, 31.25], [-10.6, 2.07, 30.86], [-0.98, 2.07, 28.57], [-10.42, 4.18, 28.59]], "largest_force_eV_per_A": 0.031}, "run_times": ["structure search with the learned potential PET-MAD and D3 (212 atoms): 350 s on 16 vCPUs (AMD EPYC).", "r²SCAN+rVV10 potentials and edges of a bulk crystal in our DFT code (20 atoms): 13 s on 16 vCPUs (AMD EPYC).", "HSE06 band edges of a bulk crystal in our DFT code (20 atoms): 108 s on 60 vCPUs (AMD EPYC).", "r²SCAN+rVV10 relaxation of a slab in our DFT code, 3 runs (140 to 212 atoms): 734 to 11,269 s each on 16 vCPUs (AMD EPYC, Intel Xeon).", "r²SCAN+rVV10 single point of a slab in our DFT code (212 atoms): 3,183 s on 60 vCPUs (AMD EPYC).", "r²SCAN+rVV10 single point of a slab in our DFT code (140 atoms): 1,158 s on 16 vCPUs (Intel Xeon).", "r²SCAN+rVV10 relaxation of a slab in our DFT code (72 atoms): 58 s on 16 vCPUs (Intel Xeon).", "r²SCAN+rVV10 single point of a slab in our DFT code (72 atoms): 55 s on 16 vCPUs (Intel Xeon)."]}